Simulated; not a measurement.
{"formula": "SrNi2S4", "space_group": "P2_1/m", "property": "core-level binding energy in X-ray photoemission", "of": {"line": "Sr 3d5/2"}, "method": {"name": "HSE06 without the valence electrons' spin–orbit coupling, with a core electron taken out of one atom in a supercell of 56 atoms, and the valence electrons relaxed (ΔSCF)", "program": "dft", "known_error": "In our tests without moments, this calculation in HSE06 put 15 measured lines of elements past Ti too low by 0.4 to 2.8 eV, so only differences between one element's crystals should be set against measurements."}, "notes": ["The hole leaves the supercell charged. The DFT code adds 0.19 eV for its periodic images, with the electrons' permittivity of 8.4 to 12.8 that it gives in r²SCAN.", "Counted from the valence band's top, an energy tells as much of that top as of the atom's charge, and a spectrum that is counted from the Fermi level would lie higher.", "The energies are the calculation's own, with no measured line to set their scale. In the supercell, the DFT code's search for a lower state of the electrons was off. Satellites, vibrations and surfaces are left out."], "values": {"binding_energy_from_the_valence_band_top_eV": 131.61, "counted_from": "the valence band's top"}, "structure": {"cell": {"a": 6.291, "b": 6.437, "c": 6.968, "beta": 107.98}, "sites": [["Sr", "2e", 0.2984, 0.25, 0.5007], ["Ni", "2a", 0, 0, 0], ["Ni", "2e", 0.5159, 0.25, 0.0066], ["S", "2e", 0.0369, 0.25, 0.7966], ["S", "2e", 0.8018, 0.25, 0.5048], ["S", "4f", 0.3636, 0.0065, 0.1384]], "relaxed_in": "r²SCAN", "starting_structure": "a guess, made by putting other elements into a known structure and scaling its cell"}, "ground_state": {"method": "r²SCAN", "program": "dft", "energy_above_hull_meV_per_atom": 86, "magnetic_order": "none"}, "notes_on_the_results": {"notes": ["The same calculation in plain r²SCAN gives 133.65 eV. Part of that difference is the core's own, and alike in all of the element's crystals.", "The remaining notes are on the crystal's structure and ground state.", "At its size, the gap in r²SCAN is typically 20 to 40% too narrow, by our tests, and can be under half the real one."]}, "run_times": {"this_property": ["HSE06 single point (14 atoms, 36 k-points): 52 s on 16 vCPUs (Intel Xeon).", "r²SCAN DFPT permittivity and Born charges with their ground state (14 atoms, 120 k-points, further k-points of its own for the field's response): 61 s on 16 vCPUs (Intel Xeon).", "pydefect, image-charge correction: 1 s on 4 vCPUs (AMD EPYC).", "HSE06 ΔSCF core-level binding energy from a ground state and a spin-polarised core-hole run (56 atoms, 9 k-points): 56 min on 32 vCPUs (Intel Xeon).", "r²SCAN single point (14 atoms, 36 k-points): 9 s on 4 vCPUs (Intel Xeon).", "r²SCAN ΔSCF core-level binding energy from a ground state and a spin-polarised core-hole run (56 atoms, 9 k-points): 3.1 min on 16 vCPUs (Intel Xeon).", "Together these used 31 vCPU-hours."]}}